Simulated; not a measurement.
{"formula": "HfMn4Ge6", "space_group": "Fmm2", "property": "Bader charges", "method": {"name": "r²SCAN, with Bader's analysis of the density", "program": "our DFT code", "known_error": "In our tests on over 100 crystals, our DFT code's and VASP's mean charges of an element differed by 0.01 e in the median, and by about 0.3 e at most, in perchlorates, where our DFT code's match a calculation with all the electrons."}, "notes": ["Sites are numbered by element in the order of the structure's list, and are given only where an element's atoms differ by 0.05 e or more.", "A Bader charge is not an oxidation state: in a salt it's usually smaller, and in an alloy it also counts how the atoms share the space.", "Our own script averages the atoms' charges, and gives any maximum of the density on a bond between two like atoms of a non-metal or metalloid to those atoms.", "Electrons between the atoms, as in an electride, count as an atom's unless the density has a maximum there.", "The values leave out spin–orbit coupling.", "The remaining notes are on the crystal's structure and ground state.", "r²SCAN can give a metal moments that are too large, or that the real one lacks, and can choose the wrong order."], "structure": {"cell": {"a": 8.861, "b": 8.932, "c": 8.819}, "sites": [["Hf", "4a", 0, 0, 0], ["Mn", "8c", 0, 0.1716, 0.451], ["Mn", "8d", 0.1702, 0, 0.5962], ["Ge", "8b", 0.25, 0.25, 0.0144], ["Ge", "8c", 0, 0.1846, 0.7281], ["Ge", "8d", 0.1688, 0, 0.3051]], "relaxed_in": "r²SCAN", "starting_structure": "a guess, made by putting other elements into a known structure and scaling its cell"}, "values": {"mean_charges_e": {"Hf": 1.6, "Mn": 0.11, "Ge": -0.34}, "charges_of_unlike_sites_e": {"Mn1": 0.08, "Mn2": 0.14, "Ge1": -0.31, "Ge2": -0.37, "Ge3": -0.33}, "mean_basin_volumes_Å3": {"Hf": 15.8, "Mn": 11.9, "Ge": 18.5}}, "ground_state": {"method": "r²SCAN", "program": "our DFT code", "energy_above_hull_meV_per_atom": 260, "magnetic_order": "antiferromagnetic"}, "notes_on_the_results": {"notes": ["The remaining notes are on the crystal's structure and ground state.", "The crystal's relaxation began in space group I-42m with 11 atoms in the primitive cell, and didn't keep that symmetry."]}, "run_times": {"this_property": ["Our DFT code, r²SCAN single point with Bader charges (22 atoms, 256 k-points, spin-polarised): 2.8 min on 16 vCPUs (Intel Xeon)."]}}